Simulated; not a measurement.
{"material": "P-4m2 Ga₂AsP(112) [zincblende (110)] on F-43m GaN(110)", "family": "junctions of semiconductors and insulators", "design": {"substrate": "GaN F-43m", "film": "Ga2AsP", "fit": 1}, "method": "One abrupt interface between two stoichiometric slabs in vacuum, at 0 K, with the film strained to the substrate. Indices are on the axes of each space group's standard setting. Each crystal was relaxed beforehand in r²SCAN+rVV10 in VASP. The learned potential PET-MAD ranked its faces and endings, and with D3 chose the arrangement, and but for magnetic metals and some other magnets set the film's thinning and inner displacements and each slab's far face, which DFT holds as they are. r²SCAN+rVV10 in our DFT code (PAW, 480 eV, dipole correction) relaxed up to 6 Å on each side of the interface, and the same atoms of each slab alone, for up to three pairs of endings. The values are those of the pair with the highest work of separation less the cost of its two cuts, which is the potential's less what the bare slabs gain in DFT. Band edges are those of the unstrained bulk crystals in HSE06, plus any spin–orbit shift from r²SCAN in VASP, lined up by the atoms' potentials in each slab's middle, and followed to the interface along any field there.", "check_against_measurements": {"summary": "The valence offsets were compared with published measurements on 103 pairs, whatever face was measured, and the conduction offsets on 40, many of them derived from measured gaps. They were 0.91 and 0.93 eV off (root mean square). Half of the valence offsets were within 0.38 eV, but 19 missed by over 1 eV, and the worst by 3.9 eV. Sorted afterwards, those with a face that is said to be made neutral by a partly filled plane, or with a warning of a field, did no better than predicting no change, and those with a gap of over 6 eV were about 1.2 eV off. The work and the dipole are unchecked. About a fifth of the library was added after this comparison: most of its magnets, ordered alloys and semimetals, every crystal of over 24 atoms, and those with Pr, Nd or a noble gas.", "properties": {"valence offset": {"bar": "missed, with a mean error in a change of 0.92 eV, against a bar of 0.35 and 1.76 for predicting no change", "least_change_taken_as_resolved": "0.95 eV"}, "conduction offset": {"bar": "missed, with a mean error in a change of 0.70 eV, against a bar of 0.35 and 1.42 for predicting no change", "least_change_taken_as_resolved": "0.95 eV"}}}, "known_limit": "Our DFT code often warns that a k-mesh, which is shifted off Γ, lacks the crystal's symmetry. For 107 bulk crystals with that warning, the HSE06 gaps were within 0.1 eV of VASP's. Its effect on the slabs is untested.", "warnings": ["Ga₂AsP is a small ordered cell, which stands for a crystal whose mixed atoms are usually disordered. Its gap and band edges may differ from a random one's by a few tenths of an eV.", "Nothing tests how far the two crystals would react in time, or whether this interface could be grown. Other faces, endings or oxygen contents can give very different values."], "caution": "Some of these results are doubtful; see the notes after them.", "substrate": {"formula": "GaN", "space_group": "F-43m", "lattice_lengths_A": [4.497, 4.497, 4.497], "face": "(110)", "cells_in_the_ending": 1, "outer_planes_before_relaxing": "GaN, GaN at 1.6 Å", "on_the_relaxed_bare_face": "each element's outermost atom lies at a depth of 0.0 Å for N and 0.2 Å for Ga", "hse06_gap_eV": 3.0, "r2scan_rvv10_gap_without_spin_orbit_coupling_eV": 2.14, "spin_orbit_coupling_included": true, "bare_ionisation_energy_eV": 6.66, "bare_electron_affinity_eV": 3.66}, "film": {"formula": "Ga2AsP", "space_group": "P-4m2", "lattice_lengths_A": [3.912, 3.912, 5.561], "face": "(112)", "cells_in_the_ending": 1, "outer_planes_before_relaxing": "Ga₂AsP, Ga₂AsP at 2.0 Å", "on_the_relaxed_bare_face": "each element's outermost atom lies at a depth of 0.0 Å for As, 0.1 Å for P and 0.7 Å for Ga", "note": "The lattice lengths are the unstrained crystal's, and the bare levels the strained film's.", "hse06_gap_eV": 1.76, "r2scan_rvv10_gap_without_spin_orbit_coupling_eV": 1.45, "spin_orbit_coupling_included": true, "bare_ionisation_energy_eV": 5.37, "bare_electron_affinity_eV": 3.61}, "fit": "1 cell of Ga₂AsP(112) on 3 of GaN(110), with [1-10] along [1-1-2], in 42.9 Å² and 120 atoms; the film is strained by −0.5% and −0.7% in the plane and +0.5% along its normal", "values": {"valence_offset_eV": 1.48, "conduction_offset_eV": 0.23, "work_of_separation_J_per_m2": 1.61, "shortest_distance_across_A": 1.93, "interface_dipole_eV": 0.19, "alignment": "staggered (type II), with the lower conduction edge in GaN and the higher valence edge in Ga₂AsP"}, "standard_errors": {}, "definitions": {"valence_offset_eV": "The film's valence edge less the substrate's.", "conduction_offset_eV": "The film's conduction edge less the substrate's.", "work_of_separation_J_per_m2": "The energy to part the interface into two relaxed slabs, with the film still strained.", "shortest_distance_across_A": "The shortest distance between an atom of the substrate and one of the film.", "interface_dipole_eV": "How far joining raises the film's levels against the substrate's, from where a common vacuum level puts them."}, "search": ["the learned potential PET-MAD, with D3's dispersion, relaxed 32 placings, and has a work of separation of 1.53 J/m² for this one", "GaN ends, before relaxing and in one cell of its face, in GaN, GaN at 1.6 Å", "Ga₂AsP ends, before relaxing and in one cell of its face, in Ga₂AsP, Ga₂AsP at 2.0 Å", "Ga₂AsP's indices are on its ordered cell's axes, and its (112) is the (110) face of its parent zincblende"], "other_endings": [], "bonding": "shortest distance across 1.93 Å (Ga–N, the film's atom first); contacts within 1.17 times their covalent radii and 0.7 Å of both atoms' shortest: Ga–N 4.7 per nm² at 1.93–2.09 Å, As–N 2.3 per nm² at 1.95 Å, P–Ga 2.3 per nm² at 2.30 Å, Ga–Ga 2.3 per nm² at 2.49 Å", "structure": {"cell_A": [[3.18, 4.497, 0.0], [-6.359, 4.497, 0.0], [0.0, 0.0, 56.0]], "symbols": "Ga N Ga N Ga N Ga N Ga N Ga N Ga N Ga N Ga N Ga N Ga N Ga N Ga N Ga N Ga N Ga N Ga N Ga N Ga N Ga N Ga N Ga N Ga N Ga N Ga N Ga N Ga N Ga N Ga N Ga N Ga N Ga N Ga N Ga N Ga N Ga N Ga As P Ga Ga As P Ga Ga As P Ga Ga As P Ga Ga As P Ga Ga As P Ga Ga As P Ga Ga As P Ga Ga As P Ga Ga As P Ga Ga As P Ga Ga As P Ga", "substrate_atoms": 72, "positions_from_the_learned_potential_A": [[-1.59, 6.96, 7.68], [-3.18, 3.36, 7.45], [-3.18, 4.51, 9.01], [-1.59, 5.61, 9.05], [-1.59, 6.75, 10.66], [-3.18, 7.88, 10.63], [-3.18, 4.5, 12.22], [-1.59, 5.62, 12.22], [-1.59, 6.74, 13.81], [-3.18, 7.87, 13.81], [-0.0, 4.5, 15.4], [-1.59, 5.62, 15.4], [-1.59, 6.74, 16.99], [-3.18, 3.37, 16.99], [-3.18, 4.5, 18.58], [-1.59, 5.62, 18.58], [-1.59, 6.74, 20.15], [-3.18, 7.86, 20.17], [-3.19, 4.5, 21.73], [-1.6, 5.61, 21.74], [-1.61, 6.76, 23.28], [-3.23, 7.85, 23.32], [-3.12, 4.3, 24.95], [-1.65, 5.67, 24.9], [1.59, 2.47, 7.68], [-3.18, 7.86, 7.45], [0.0, 0.02, 9.01], [-4.77, 5.61, 9.05], [1.59, 2.26, 10.66], [0.0, 3.38, 10.63], [0.0, 0.0, 12.22], [-4.77, 5.62, 12.22], [1.59, 2.25, 13.81], [0.0, 3.37, 13.81], [-3.18, 4.5, 15.4], [-4.77, 5.62, 15.4], [1.59, 2.25, 16.99], [-3.18, 7.87, 16.99], [0.0, 0.0, 18.58], [-4.77, 5.62, 18.58], [1.59, 2.25, 20.17], [0.0, 3.38, 20.18], [3.17, 4.5, 21.73], [-4.78, 5.62, 21.76], [-4.79, 6.71, 23.37], [0.02, 3.43, 23.39], [-3.19, 8.96, 24.9], [-4.74, 5.44, 24.87], [-1.59, 2.47, 7.68], [0.0, 3.36, 7.45], [0.0, 4.51, 9.01], [1.59, 5.61, 9.05], [-1.59, 2.26, 10.66], [-3.18, 3.38, 10.63], [-0.0, 4.5, 12.22], [-1.59, 1.12, 12.22], [-1.59, 2.25, 13.81], [-3.18, 3.37, 13.81], [3.18, 4.5, 15.4], [1.59, 5.62, 15.4], [-1.59, 2.25, 16.99], [-0.0, 3.37, 16.99], [-0.0, 4.5, 18.58], [-1.59, 1.12, 18.58], [-1.59, 2.26, 20.16], [-3.18, 3.37, 20.16], [0.01, 4.51, 21.76], [-1.58, 1.13, 21.76], [-1.55, 2.27, 23.34], [-3.17, 3.33, 23.27], [0.06, 4.63, 24.95], [-1.52, 1.23, 25.0], [1.8, 4.88, 47.87], [-2.36, 2.47, 48.55], [-5.5, 4.65, 48.43], [-1.46, 7.08, 47.83], [-4.79, 5.65, 46.4], [0.73, 3.42, 46.3], [-2.44, 5.66, 46.27], [-1.7, 3.42, 46.36], [-1.62, 6.79, 44.34], [-5.61, 4.58, 44.35], [-2.44, 2.31, 44.36], [1.5, 4.56, 44.29], [-1.64, 3.39, 42.41], [-2.44, 5.67, 42.37], [0.72, 3.41, 42.37], [-4.86, 5.68, 42.33], [1.53, 4.52, 40.44], [-2.45, 2.3, 40.4], [-5.64, 4.54, 40.4], [-1.69, 6.81, 40.36], [-4.84, 5.65, 38.47], [0.72, 3.43, 38.43], [-2.47, 5.67, 38.43], [-1.69, 3.44, 38.39], [-1.67, 6.78, 36.5], [-5.65, 4.56, 36.45], [-2.48, 2.31, 36.46], [1.48, 4.57, 36.42], [-1.68, 3.41, 34.53], [-2.47, 5.69, 34.48], [0.69, 3.44, 34.49], [-4.89, 5.7, 34.45], [1.5, 4.54, 32.56], [-2.48, 2.33, 32.51], [-5.68, 4.57, 32.52], [-1.72, 6.83, 32.48], [-4.89, 5.63, 30.57], [0.72, 3.41, 30.61], [-2.53, 5.69, 30.53], [-1.68, 3.48, 30.51], [-1.63, 6.88, 28.7], [-5.63, 4.68, 28.46], [-2.52, 2.28, 28.67], [1.43, 4.61, 28.64], [-1.92, 2.7, 26.41], [-2.25, 6.86, 26.31], [0.3, 3.47, 26.93], [-4.62, 6.21, 26.63]], "relaxed_positions_A": [[-1.59, 6.96, 7.68], [-3.18, 3.36, 7.45], [-3.18, 4.51, 9.01], [-1.59, 5.61, 9.05], [-1.59, 6.75, 10.66], [-3.18, 7.88, 10.63], [-3.18, 4.5, 12.22], [-1.59, 5.62, 12.22], [-1.59, 6.74, 13.81], [-3.18, 7.87, 13.81], [0.0, 4.5, 15.4], [-1.59, 5.62, 15.4], [-1.59, 6.74, 16.99], [-3.18, 3.37, 16.99], [-3.18, 4.5, 18.58], [-1.59, 5.62, 18.58], [-1.59, 6.74, 20.16], [-3.18, 7.86, 20.16], [-3.19, 4.49, 21.74], [-1.6, 5.61, 21.74], [-1.61, 6.76, 23.29], [-3.22, 7.85, 23.32], [-3.12, 4.29, 24.95], [-1.66, 5.66, 24.9], [1.59, 2.47, 7.68], [-3.18, 7.86, 7.45], [0.0, 0.02, 9.01], [-4.77, 5.61, 9.05], [1.59, 2.26, 10.66], [0.0, 3.38, 10.63], [0.0, 0.0, 12.22], [-4.77, 5.62, 12.22], [1.59, 2.25, 13.81], [0.0, 3.37, 13.81], [-3.18, 4.5, 15.4], [-4.77, 5.62, 15.4], [1.59, 2.25, 16.99], [-3.18, 7.87, 16.99], [0.0, 0.0, 18.58], [-4.77, 5.62, 18.58], [1.58, 2.25, 20.17], [0.0, 3.38, 20.18], [3.17, 4.49, 21.74], [-4.78, 5.62, 21.77], [-4.79, 6.71, 23.39], [0.02, 3.43, 23.39], [-3.18, 8.95, 24.91], [-4.73, 5.44, 24.88], [-1.59, 2.47, 7.68], [0.0, 3.36, 7.45], [0.0, 4.51, 9.01], [1.59, 5.61, 9.05], [-1.59, 2.26, 10.66], [-3.18, 3.38, 10.63], [0.0, 4.5, 12.22], [-1.59, 1.12, 12.22], [-1.59, 2.25, 13.81], [-3.18, 3.37, 13.81], [3.18, 4.5, 15.4], [1.59, 5.62, 15.4], [-1.59, 2.25, 16.99], [0.0, 3.37, 16.99], [0.0, 4.5, 18.58], [-1.59, 1.12, 18.58], [-1.59, 2.26, 20.17], [-3.18, 3.37, 20.16], [0.01, 4.51, 21.77], [-1.58, 1.14, 21.76], [-1.55, 2.27, 23.35], [-3.18, 3.32, 23.27], [0.06, 4.63, 24.97], [-1.52, 1.23, 25.01], [1.81, 4.88, 47.9], [-2.35, 2.47, 48.58], [-5.49, 4.65, 48.46], [-1.45, 7.08, 47.86], [-4.78, 5.64, 46.43], [0.73, 3.42, 46.33], [-2.43, 5.66, 46.29], [-1.69, 3.41, 46.39], [-1.61, 6.79, 44.37], [-5.61, 4.57, 44.37], [-2.43, 2.3, 44.39], [1.51, 4.55, 44.32], [-1.63, 3.38, 42.43], [-2.43, 5.66, 42.39], [0.73, 3.41, 42.4], [-4.85, 5.67, 42.35], [1.54, 4.51, 40.46], [-2.44, 2.3, 40.42], [-5.64, 4.54, 40.43], [-1.68, 6.8, 40.38], [-4.83, 5.64, 38.49], [0.73, 3.43, 38.45], [-2.46, 5.67, 38.46], [-1.68, 3.44, 38.41], [-1.66, 6.77, 36.52], [-5.64, 4.56, 36.48], [-2.47, 2.3, 36.49], [1.49, 4.57, 36.44], [-1.67, 3.41, 34.55], [-2.47, 5.69, 34.51], [0.7, 3.43, 34.52], [-4.88, 5.7, 34.47], [1.5, 4.54, 32.58], [-2.47, 2.32, 32.54], [-5.67, 4.56, 32.55], [-1.71, 6.83, 32.5], [-4.88, 5.62, 30.6], [0.73, 3.41, 30.63], [-2.52, 5.69, 30.55], [-1.68, 3.48, 30.53], [-1.63, 6.88, 28.72], [-5.63, 4.68, 28.48], [-2.52, 2.28, 28.69], [1.42, 4.6, 28.66], [-1.92, 2.7, 26.43], [-2.25, 6.86, 26.33], [0.29, 3.46, 26.94], [-4.62, 6.19, 26.66]], "largest_force_eV_per_A": 0.042}, "notes_on_the_results": {"warnings": ["The joined cell has rearranged, moving an atom of As in Ga₂AsP by 1.2 Å, and another search could end elsewhere."]}, "run_times": ["structure search with the learned potential PET-MAD and D3 (120 atoms): 266 s on 16 vCPUs (AMD EPYC).", "r²SCAN+rVV10 potentials and edges of a bulk crystal in our DFT code, 2 runs (2 to 4 atoms): 6 to 7 s each on 16 vCPUs (AMD EPYC, Intel Xeon).", "HSE06 band edges of a bulk crystal in our DFT code, 2 runs (2 to 4 atoms): 4 to 6 s each on 16 vCPUs (AMD EPYC).", "r²SCAN+rVV10 relaxation of a slab in our DFT code, 3 runs (48 to 120 atoms): 40 to 385 s each on 16 vCPUs (AMD EPYC, Intel Xeon).", "r²SCAN+rVV10 single point of a slab in our DFT code, 3 runs (48 to 120 atoms): 38 to 164 s each on 16 vCPUs (AMD EPYC)."]}